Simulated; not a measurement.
{"formula": "K2RaNb2O7", "space_group": "I4/mmm", "property": "Bader charges", "method": {"name": "r²SCAN, with Bader's analysis of the density", "program": "our DFT code", "known_error": "In our tests on over 100 crystals, our DFT code's and VASP's mean charges of an element differed by 0.01 e in the median, and by about 0.3 e at most, in perchlorates, where our DFT code's match a calculation with all the electrons."}, "notes": ["Sites are numbered by element in the order of the structure's list, and are given only where an element's atoms differ by 0.05 e or more.", "A Bader charge is not an oxidation state: in a salt it's usually smaller, and in an alloy it also counts how the atoms share the space.", "Our own script averages the atoms' charges, and gives any maximum of the density on a bond between two like atoms of a non-metal or metalloid to those atoms.", "The values leave out spin–orbit coupling.", "The remaining notes are on the crystal's structure and ground state.", "Nearly all the compounds of Ra from which the hull is built are copies of like elements' compounds, so a missing competing phase is likelier than usual.", "The gap in r²SCAN is typically 20 to 30% too narrow, by our tests.", "With spin–orbit coupling a gap in r²SCAN is usually too narrow, so it needn't be nearer the real one than the gap without."], "structure": {"cell": {"a": 4.046, "c": 22.003}, "sites": [["K", "4e", 0, 0, 0.192], ["Ra", "2a", 0, 0, 0], ["Nb", "4e", 0, 0, 0.399], ["O", "2b", 0, 0, 0.5], ["O", "4e", 0, 0, 0.316], ["O", "8g", 0, 0.5, 0.0945]], "relaxed_in": "r²SCAN", "starting_structure": "a guess, made by putting other elements into another crystal's structure, with its cell estimated from like compounds, by learned potentials and a fit to DFT's volumes"}, "values": {"mean_charges_e": {"K": 0.85, "Ra": 1.62, "Nb": 2.82, "O": -1.28}, "charges_of_unlike_sites_e": {"O1": -1.4, "O2": -1.19, "O3": -1.3}, "mean_basin_volumes_Å3": {"K": 19.2, "Ra": 22.9, "Nb": 9.2, "O": 14.3}}, "ground_state": {"method": "r²SCAN", "program": "our DFT code", "energy_above_hull_meV_per_atom": 0, "magnetic_order": "none"}, "run_times": {"this_property": ["Our DFT code, r²SCAN single point with Bader charges (12 atoms, 243 k-points): 27 s on 4 vCPUs (Intel Xeon)."]}}